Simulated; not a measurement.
{"subject": "The ideal tensile strength of the Σ5 (310)[001] symmetric tilt boundary of Cu (fcc), with H as an interstitial", "series": ["Tensile strength of the Σ5 (310)[001] symmetric tilt boundary of Cu (fcc) with guests, at 4.9 atoms per nm²", "Tensile strength of grain boundaries of Cu (fcc) with H"], "method": "Plane-wave PAW DFT in VASP 6.6.1 (our patched build, which its runs name), at 0 K, without vibrations or spin–orbit coupling. A periodic bicrystal is stretched along its boundaries' normal, with its width held at the bulk's and no shear strain, and its atoms are relaxed at each step. The strength is the highest normal stress on that path. r²SCAN, PBEsol and RPBE each have a path of their own, on their own lattice and with their own random shaking. The cell is too small for a crack or a dislocation to start locally, so this is an ideal strength, far above a real one. The cell has 40 sites, is 3.6 Å across at its narrowest, and has two equivalent boundaries about 12 Å apart. Their starting form was proposed by a search on potentials, relaxed by DFT in our DFT code, and scaled to VASP's lattice. Strains count from that clean cell's height. Each boundary has one H atom for every 0.20 nm², started at the site that was lowest for it in a wider cell, though another may be lower at this coverage. Whether so much would gather there isn't tested. A large guest's path starts compressed, and that of a small one on a site may start stretched. The clean boundary is pulled in the same cell, which may be wider than its smallest repeat, and so weaker. The steps are of 3% strain, until the stress has fallen by a fifth, or for three steps after its highest. A bicrystal goes on past such a fall while it has slid more than it has opened, and for up to six steps after its highest while its stress is rising again. Two more, of 1.5% and 0.75%, then start from the highest point so far, and from any earlier peak that it fell a fifth from. Each step's start is shaken by 0.02 Å, and relaxed without symmetry, by an optimiser of ours, to 0.008 eV/Å, or until its stress is 30% under the highest. So a stress that is marked as not fully relaxed shows only where we stopped, and might have fallen to nothing. No test for saddles follows, and the highest point usually lies slightly past an instability. The datasets are Cu and H, the cutoff is 450 eV, and the Gaussian smearing is 0.15 eV. The bicrystal's mesh is 8×5×1. Stresses are corrected for the basis's own (Pulay) stress, which was found from the bulk's energies, and is +0.9 GPa in r²SCAN. The k-points that are listed for the lattice's runs are counted before the crystal's symmetry reduced them. The paths have no spin.", "known_errors": "In our tests, other shaking and a finer k-mesh changed 15 strengths of six boundaries by a median 2%, but one by over 10% (Cu with Bi), and moved Cu's stresses before the peak by up to 9% of its strength, and Al's by about 5%. Merely rerunning an Ir boundary that rearranges changed its strength by up to 12%. Doubling the cell's narrow side lowered the strength of Mo's Σ5 (310) by 11%, and made the Σ3 (111) of Mo and W give way sooner too, but didn't change that of NiAl's Σ5 (310). A second code, our DFT code, with the unstretched cell's height and shear relaxed, gave seven r²SCAN strengths from 5% lower to 0.5% higher. ", "lab_check": "This sort passed its lab check, of the sign of a guest's effect in metals, but with no margin. By the median of two or three boundaries, r²SCAN had the right sign for 36 of 37 pairs of guest and metal that mechanical tests find embrittled, and for 4 of 6 that they find strengthened. Three of those six changes are within 2% of zero, and it wrongly has Th weaken Ir by about 30%. Two more pairs had too few values. Most of the measurements are loose, and the strengths' sizes are unchecked.", "the_clean_boundary": {"strain_percent_and_stress_GPa": {"r²SCAN": [[0.0, 1.0], [3.0, 5.9], [6.0, 10.0], [9.0, 12.5], [12.0, 15.1], [15.0, 17.3], [15.75, 17.5], [16.5, 10.7, "not fully relaxed"], [18.0, 11.9, "not fully relaxed"], [21.0, 11.5, "not fully relaxed"], [24.0, 10.8, "not fully relaxed"]], "PBEsol": [[0.0, 0.9], [3.0, 6.2], [6.0, 10.4], [9.0, 13.7], [12.0, 16.0], [15.0, 18.0], [16.5, 18.6], [17.25, 11.4, "not fully relaxed"], [18.0, 12.5, "not fully relaxed"]], "RPBE": [[0.0, 0.6], [3.0, 4.5], [6.0, 7.5], [9.0, 9.6], [12.0, 11.4], [15.0, 12.7], [15.75, 12.6], [16.5, 8.4, "not fully relaxed"], [18.0, 8.3, "not fully relaxed"]]}, "strength_GPa": {"r²SCAN": 17.5, "PBEsol": 18.6, "RPBE": 12.7}, "r²SCAN_at_the_highest_stress": {"mean_sideways_stress_GPa": 12.2, "shear_stress_on_the_plane_GPa": 0.0}, "r²SCAN_structures": {"most_stretched_bond": {"atoms": "Cu–Cu", "length_A": {"at_0_percent": 2.89, "at_the_highest_stress": 4.15}, "its_nearer_atom_from_a_boundary_A": 0.0}, "roomiest_hole": {"at_0_percent": {"radius_to_the_nearest_nucleus_A": 2.0, "that_atom's_first_distance_from_a_boundary_A": 2}, "at_the_highest_stress": {"radius_to_the_nearest_nucleus_A": 2.2, "that_atom's_first_distance_from_a_boundary_A": 1}, "at_24_percent_not_fully_relaxed": {"radius_to_the_nearest_nucleus_A": 3.0, "that_atom's_first_distance_from_a_boundary_A": 2}}, "largest_sideways_slip_between_neighbours_A": {"at_the_highest_stress": 0.2, "at_24_percent_not_fully_relaxed": 2.2}}}, "the_boundary_with_H": {"strain_percent_and_stress_GPa": {"r²SCAN": [[0.0, -1.4], [3.0, 4.1], [6.0, 7.8], [9.0, 11.5], [12.0, 14.4], [13.5, 15.3], [14.25, 14.2], [15.0, 12.4], [18.0, 11.6], [21.0, 8.6, "not fully relaxed"]], "PBEsol": [[0.0, -1.4], [3.0, 4.3], [6.0, 8.4], [9.0, 12.2], [12.0, 15.3], [15.0, 17.2], [15.75, 13.4], [16.5, 12.6], [18.0, 11.7, "not fully relaxed"], [21.0, 11.5, "not fully relaxed"], [24.0, 11.8, "not fully relaxed"]], "RPBE": [[0.0, -1.1], [3.0, 3.2], [6.0, 6.0], [9.0, 8.8], [12.0, 10.9], [13.5, 11.2], [14.25, 7.5, "not fully relaxed"], [15.0, 7.3, "not fully relaxed"]]}, "strength_GPa": {"r²SCAN": 15.3, "PBEsol": 17.2, "RPBE": 11.2}, "r²SCAN_at_the_highest_stress": {"mean_sideways_stress_GPa": 10.6, "shear_stress_on_the_plane_GPa": 0.0}, "r²SCAN_structures": {"most_stretched_bond": {"atoms": "Cu–Cu", "length_A": {"at_0_percent": 2.88, "at_the_highest_stress": 3.99}, "its_nearer_atom_from_a_boundary_A": 0.0}, "roomiest_hole": {"at_0_percent": {"radius_to_the_nearest_nucleus_A": 1.9, "that_atom's_first_distance_from_a_boundary_A": 2}, "at_the_highest_stress": {"radius_to_the_nearest_nucleus_A": 2.1, "that_atom's_first_distance_from_a_boundary_A": 0}, "at_21_percent_not_fully_relaxed": {"radius_to_the_nearest_nucleus_A": 2.7, "that_atom's_first_distance_from_a_boundary_A": 0}}, "largest_sideways_slip_between_neighbours_A": {"at_the_highest_stress": 0.2, "at_21_percent_not_fully_relaxed": 1.6}}}, "result": {"strength_GPa": {"r²SCAN": 15.3, "PBEsol": 17.2, "RPBE": 11.2}, "change_from_the_clean_boundary_percent": {"r²SCAN": -12.5, "PBEsol": -7.3, "RPBE": -12.2}, "agreement": "The methods span 35% of the highest strength. In r²SCAN and RPBE it's weaker than the clean boundary. In PBEsol it's within 10% of the clean boundary, which is too close to tell."}, "structure": {"about": "The bicrystal at its highest stress, relaxed in r²SCAN, in Cartesian Å. Its boundaries began near 0.5 and 0.0 of its height.", "cell": [[3.583, 0.0, 0.0], [0.0, 5.665, 0.0], [0.0, 0.0, 26.462]], "atoms": ["Cu 2.69 4.62 27.13", "Cu 0.90 0.72 -0.09", "Cu 0.90 2.96 1.36", "Cu 2.69 1.25 1.94", "Cu 0.90 5.23 2.54", "Cu 2.69 3.54 3.17", "Cu 0.90 1.83 3.79", "Cu 2.69 0.15 4.42", "Cu 0.90 4.13 5.04", "Cu 2.69 2.45 5.67", "Cu 0.90 0.76 6.28", "Cu 2.69 4.74 6.91", "Cu 0.90 3.07 7.54", "Cu 2.69 1.38 8.14", "Cu 0.90 5.34 8.77", "Cu 2.69 3.66 9.47", "Cu 0.90 1.99 10.01", "Cu 2.69 0.30 10.55", "Cu 0.90 4.28 11.31", "Cu 2.70 2.48 11.95", "Cu 0.91 1.05 13.90", "Cu 2.70 4.95 13.14", "Cu 2.70 2.71 14.59", "Cu 0.91 4.42 15.18", "Cu 2.70 0.43 15.77", "Cu 0.91 2.13 16.40", "Cu 2.70 3.83 17.02", "Cu 0.91 5.52 17.66", "Cu 2.70 1.54 18.27", "Cu 0.91 3.22 18.90", "Cu 2.70 4.91 19.52", "Cu 0.91 0.93 20.15", "Cu 2.70 2.60 20.77", "Cu 0.91 4.29 21.38", "Cu 2.70 0.33 22.00", "Cu 0.91 2.02 22.70", "Cu 2.70 3.68 23.25", "Cu 0.91 5.37 23.78", "Cu 2.70 1.39 24.54", "Cu 0.91 3.19 25.18", "H 0.91 5.12 12.98", "H 2.70 0.55 -0.25"]}, "run_times": ["r²SCAN stresses of the perfect crystal, for its lattice, in VASP (1 atoms): 138 s on 16 vCPUs (AMD EPYC).", "PBEsol stresses of the perfect crystal, for its lattice, in VASP (1 atoms): 50 s on 16 vCPUs (AMD EPYC).", "RPBE stresses of the perfect crystal, for its lattice, in VASP (1 atoms): 86 s on 16 vCPUs (AMD EPYC).", "r²SCAN relaxation in VASP, 21 runs (40 to 42 atoms): 963 to 6,742 s each on 32 vCPUs (AMD EPYC, Intel Xeon).", "PBEsol relaxation in VASP, 20 runs (40 to 42 atoms): 345 to 6,182 s each on 32 vCPUs (AMD EPYC, Intel Xeon).", "RPBE relaxation in VASP, 17 runs (40 to 42 atoms): 759 to 4,618 s each on 32 vCPUs (AMD EPYC, Intel Xeon)."]}